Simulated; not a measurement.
{"formula": "Ta5Se8", "space_group": "C2/m", "property": "Bader charges", "method": {"name": "r²SCAN, with Bader's analysis of the density", "program": "our DFT code", "known_error": "In our tests on over 100 crystals, our DFT code's and VASP's mean charges of an element differed by 0.01 e in the median, and by about 0.3 e at most, in perchlorates, where our DFT code's match a calculation with all the electrons."}, "notes": ["Sites are numbered by element in the order of the structure's list, and are given only where an element's atoms differ by 0.05 e or more.", "A Bader charge is not an oxidation state: in a salt it's usually smaller, and in an alloy it also counts how the atoms share the space.", "Our own script averages the atoms' charges, and gives any maximum of the density on a bond between two like atoms of a non-metal or metalloid to those atoms.", "Electrons between the atoms, as in an electride, count as an atom's unless the density has a maximum there.", "The values leave out spin–orbit coupling.", "The remaining notes are on the crystal's structure and ground state.", "The magnetic orders were compared without spin–orbit coupling, which is strong on Ta, and can change which is lowest.", "r²SCAN can give a metal moments that are too large, or that the real one lacks, and can choose the wrong order."], "structure": {"cell": {"a": 12.376, "b": 7.289, "c": 8.609, "beta": 134.56}, "sites": [["Ta", "2a", 0, 0, 0], ["Ta", "4h", 0, 0.3072, 0.5], ["Ta", "4i", 0.2866, 0, 0.0652], ["Se", "4i", 0.0112, 0, 0.3175], ["Se", "4i", 0.427, 0, 0.6617], ["Se", "8j", 0.2061, 0.2571, 0.1721]], "relaxed_in": "r²SCAN", "starting_structure": "a guess, made by putting other elements into another crystal's structure, and relaxing or resizing it with learned potentials"}, "values": {"mean_charges_e": {"Ta": 1.48, "Se": -0.92}, "charges_of_unlike_sites_e": {"Ta1": 1.62, "Ta2": 1.37, "Ta3": 1.51, "Se1": -0.98, "Se2": -0.81, "Se3": -0.95}, "mean_basin_volumes_Å3": {"Ta": 14.5, "Se": 25.5}}, "ground_state": {"method": "r²SCAN", "program": "our DFT code", "energy_above_hull_meV_per_atom": 31, "magnetic_order": "antiferromagnetic"}, "run_times": {"this_property": ["Our DFT code, r²SCAN single point with Bader charges (26 atoms, 180 k-points, spin-polarised): 2.0 min on 16 vCPUs (AMD EPYC)."]}}